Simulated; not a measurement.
{"reaction": "AlH(CH3)2 + HCl → AlH(CH3)Cl + CH4", "what": "Protolysis in the gas: the Cl of HCl takes the place of CH3 on Al, and that leaves with its H.", "about": "One reaction of two uncharged molecules in the gas. The first is a precursor for atomic layer or chemical vapour deposition, a fragment of one or the product of its earlier exchanges, and the other a co-reactant, etchant, by-product or radical that it may meet. Such reactions run where doses overlap, and are only analogues of those on a surface. The reaction was listed by rule, so the same pair may react faster in another way, and its molecules may never have been made. Each is taken as a monomer, though some, such as BH3 and many of Al's, dimerise. Formulas show which atoms are joined, and no multiple bonds.", "method": {"program": "PySCF 2.15.1, in Gaussian basis sets with density fitting. Elements beyond Kr have scalar-relativistic core potentials, and lighter ones no relativity.", "search": "The learned potential OrbMol-v2 searched each molecule's shapes, conformers and spins. It sought the path from random guesses with the bonds half made, and by drawing the free molecules together, and followed each saddle down on both sides. Isomers of one complex are taken to interconvert freely.", "structures": "The lowest few forms of each molecule and the lowest path's saddles were relaxed in ωB97X-D3(BJ), in def2-TZVP with def2-SVP on C and H. So were that path's intermediates, and the reactants' complex and the deepest one where the potential binds them by over 34 kJ/mol, in one whole spin. That functional also gave the harmonic vibrations (by finite differences), the dipoles, the Mayer bond orders and the Hirshfeld charges, whose free atoms are spherical, spin-restricted Hartree–Fock ones.", "energies": "Single points on those structures in def2-TZVPD, with no counterpoise correction. ωB97M-V is the main method, and each molecule has the spin that is lowest in it. Open shells are unrestricted, and so is a singlet saddle, pair's complex or molecule with a partly filled d shell, where ωB97X-D3(BJ) finds that lower. Those states were tested for stability only in that functional, from which the others start. The d⁰ molecules of Cr, Ru and Os were tested too, unless a doubt says otherwise, but are taken as open shells only where all four functionals prefer that by 8 kJ/mol or more, since exact exchange favours it. Other singlet molecules are restricted and untested. r²SCAN has no exact exchange, and usually puts barriers too low. Spin–orbit coupling is left out, but for the levels of free O, OH and halogen atoms, which are from separate first-order PBE0 runs in our DFT code.", "CCSD(T)": "On restricted Hartree–Fock orbitals with a frozen core, in def2-TZVPP, plus MP2's change on going to def2-QZVPP. It isn't extrapolated to a complete basis. Transition metals' outer s and p shells, and the d shells of Ga to Br and In to I, are correlated in these valence bases with no counterpoise correction, which overbinds their saddles and complexes (by up to 26 kJ/mol, or 39%, in a few tests in MP2).", "thermal_terms": "Ideal gases at 1 bar, of rigid rotors with unscaled harmonic vibrations, each in one conformer. The entropy of modes under about 100 cm⁻¹ is damped by Grimme's formula. All the methods share these terms.", "rates": "Transition-state theory from the free reactants over each saddle, with Eckart's tunnelling. That is in series with their meeting, as hard spheres 5 Å across, and with the products' parting, by detailed balance with such a meeting (or for a single product, with its falling apart at kT/h). They're forward rates, in the limit of high pressure, with any complex in a steady state. An error of 10 kJ/mol changes one eightfold at 300 °C. The shared entropies' error can be tenfold too, and isn't in the spread."}, "known_errors": ["Against measurements on small molecules, ωB97M-V missed three of our five marks. Its reaction enthalpies are off by 7 kJ/mol on average (8%) in 27 cases with no transition metal, which passed, and by 20 (24%) in 14 with one, which missed. Its 16 rates of abstraction are off threefold on average, which passed. Its 12 other rates are off twentyfold, and their changes between like cases by 106%, which missed. The worst are its only two of transition metals: Ti(NMe2)4 with NH3 is ten million times too slow, for no known reason, and Fe(CO)4 with H2, which changes spin, 20,000 times too fast. Its 20 activation energies are off by 7 kJ/mol (42%), which missed. In that order CCSD(T), which lacks that Ti case, is off by 6%, 16%, elevenfold, eightfold and 21%. Four more cases have no calculated rate. Nearly all the rates are of silanes and germanes, and none is of Mo, W, Ru, Rh or Ir, nor of an exchange between centres, a silylation, an addition to an oxo or a transfer of O.", "In 47 random cases with a rate, most of them small, a separate search from other random starts gave one over ten times higher in 1 (2%), by 300,000 times, and over ten times lower in 2.", "DFT refines only the potential's lowest saddle for a stage, unless that fails. "], "molecules": {"AlH(CH3)2": {"spin": "singlet", "reacting_bonds": ["Al–C 1.95 Å, order 1.06"], "charges_e": ["Al +0.55"], "dipole_D": 0.75, "symmetry_number": 2}, "HCl": {"spin": "singlet", "reacting_bonds": ["H–Cl 1.28 Å, order 0.99"], "dipole_D": 1.26, "symmetry_number": 1}, "AlH(CH3)Cl": {"spin": "singlet", "reacting_bonds": ["Al–Cl 2.10 Å, order 1.16"], "charges_e": ["Al +0.55"], "dipole_D": 1.95, "symmetry_number": 1}, "CH4": {"spin": "singlet", "reacting_bonds": ["H–C 1.10 Å, order 1.00"], "dipole_D": 0.0, "symmetry_number": 12}}, "reaction_enthalpy_at_298_K_kJ_mol": {"ωB97M-V": -169.0, "PW6B95-D3(BJ)": -173.0, "PBE0-D3(BJ)": -168.5, "r²SCAN-D4": -173.9, "CCSD(T)": -170.2, "range": "5.4 kJ/mol, 3% of their mean size", "signs": "agree"}, "of_which_zero_point_kJ_mol": 11.8, "reaction_entropy_at_298_K_J_mol_K": -9.8, "ωB97M-V_reaction_free_energy_at_1_bar_kJ_mol": {"100 °C": -165.6, "200 °C": -164.8, "300 °C": -163.8, "400 °C": -162.6}, "paths": [{"whole_spin": "singlet", "tries": 192, "path": "The lowest found. A lower one may exist.", "stages": [{"saddle_between": "the reactants' complex and the products' complex, by descents in DFT", "imaginary_mode_cm-1": "646i", "enthalpy_over_the_free_reactants_at_298_K_kJ_mol": {"ωB97M-V": -0.7, "PW6B95-D3(BJ)": -5.7, "PBE0-D3(BJ)": -15.4, "r²SCAN-D4": -21.6, "CCSD(T)": 3.6, "range": "25.2 kJ/mol, 268% of their mean size", "signs": "differ"}, "of_which_zero_point_kJ_mol": 3.5, "entropy_at_298_K_J_mol_K": -140.3, "parting": ["Al–C 2.04 Å, order 0.83", "H–Cl 1.41 Å, order 0.67"], "forming": ["Al–Cl 2.49 Å, order 0.43", "H–C 1.67 Å, order 0.19"], "charge_on_the_first_reactants_atoms_e": -0.05, "structure_Å": "Al 0.00 0.00 0.00; C 1.93 0.17 -0.19; H 2.41 0.35 0.78; H 2.20 1.00 -0.86; H 2.37 -0.75 -0.61; C -1.00 1.76 0.19; H -0.71 1.86 1.26; H -0.60 2.67 -0.30; H -2.10 1.81 0.20; H -0.75 -1.21 0.69; Cl -0.90 0.04 -2.32; H -1.10 0.98 -1.28"}]}], "rates": {"°C": [100, 200, 300, 400], "log10_rate_constant_cm3_per_molecule_and_s": {"ωB97M-V": [-13.5, -13.4, -13.3, -13.1], "PW6B95-D3(BJ)": [-12.9, -12.9, -12.8, -12.8], "PBE0-D3(BJ)": [-11.6, -11.8, -12.0, -12.0], "r²SCAN-D4": [-10.7, -11.1, -11.4, -11.6], "CCSD(T)": [-14.1, -13.9, -13.6, -13.5], "range": [3.4, 2.8, 2.2, 1.9]}, "ωB97M-V_log10_chance_per_collision": [-4.2, -4.1, -4.0, -3.9], "ωB97M-V_limited_at_300_°C_by": "a saddle", "ωB97M-V_tunnelling_factor_at_the_highest_saddle": [1.2, 1.1, 1.1, 1.1]}, "run_times": ["search over shapes, conformers and spins, with the learned potential OrbMol-v2, 4 runs (2 to 10 atoms): 9 to 19 s each on 4 vCPUs (AMD EPYC, Intel Xeon).", "ωB97X-D3(BJ) relaxations and vibrations, and single points in four functionals, in PySCF, 4 runs (2 to 10 atoms): 8 to 106 s each on 4 vCPUs (AMD EPYC).", "search for a reaction's path, with the learned potential OrbMol-v2, 2 runs (12 atoms): 197 to 355 s each on 16 vCPUs (AMD EPYC).", "ωB97X-D3(BJ) saddle search and vibrations, and single points in four functionals, in PySCF (12 atoms): 727 s on 4 vCPUs (AMD EPYC).", "CCSD(T) in a triple-zeta basis, and MP2 in that and a quadruple-zeta one, in PySCF (12 atoms): 388 s on 8 vCPUs (AMD EPYC).", "CCSD(T) in a triple-zeta basis, and MP2 in that and a quadruple-zeta one, in PySCF, 4 runs (2 to 10 atoms): 4 to 158 s each on 4 vCPUs (AMD EPYC)."]}